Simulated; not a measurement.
{"formula": "Pt7AlSn2", "space_group": "I4/mmm", "property": "plasma frequency and Fermi velocity", "method": {"name": "r²SCAN", "program": "The DFT code and BoltzTraP2 26.3.1", "known_error": "In our tests on 28 metals, its plasma frequencies missed the measured ones by 13% in the median and were mostly too high, most of all in the magnets Fe and FeSn, at 1.7 and 2.6 times the measured."}, "notes": ["BoltzTraP2 interpolated the bands from 1907 irreducible k-points. The sums over the Fermi surface are at 300 K, without spin–orbit coupling. The plasma frequency is Drude's, unscreened. All electrons are taken to have one mean free path λ, which isn't calculated. Correlations that make electrons heavier are left out."], "structure": {"cell": {"a": 3.939, "c": 22.568}, "sites": [["Pt", "2a", 0, 0, 0], ["Pt", "4d", 0, 0.5, 0.25], ["Pt", "8g", 0, 0.5, 0.0842], ["Al", "2b", 0, 0, 0.5], ["Sn", "4e", 0, 0, 0.1678]], "relaxed_in": "r²SCAN", "starting_structure": "a guess, made by putting other elements into a known structure and scaling its cell"}, "values": {"plasma_frequency_eV": 5.07, "rms_fermi_velocity_1e5_m_per_s": 5.97, "resistivity_times_mean_free_path_1e-16_ohm_m2": 12.9, "lowest_plasma_frequency_eV": 4.32, "highest_plasma_frequency_eV": 5.4, "resistivity_times_mean_free_path_along_best_axis_1e-16_ohm_m2": 11.5, "resistivity_times_mean_free_path_along_worst_axis_1e-16_ohm_m2": 17.2}, "ground_state": {"method": "r²SCAN", "program": "dft", "energy_above_hull_meV_per_atom": 66, "magnetic_order": "none"}, "notes_on_the_results": {"notes": ["The plasma frequency is 5.40 eV in the ab plane and 4.32 along c, with a root mean square of 5.07. On their own k-mesh, these sums have 0.48 states per eV and atom at the Fermi level.", "The resistivity times λ is 11.5 × 10⁻¹⁶ Ω m² in the ab plane and 17.2 along c, with a harmonic mean of 12.9."]}, "run_times": {"this_property": ["r²SCAN single point with band energies (10 atoms, 256 k-points, bands at 51 k-points): 23 s on 4 vCPUs (AMD EPYC).", "r²SCAN single point with band energies, 9 runs (10 atoms, 256 k-points): from 9 s (bands at 119 k-points) to 30 s (bands at 741 k-points) on 16 vCPUs (AMD EPYC), summing to 3.0 min.", "BoltzTraP2, band interpolation and Boltzmann transport, 5 runs (10 atoms, 8 bands): from 10 s (51 irreducible k-points) to 31 s (1,907 irreducible k-points) on 4 vCPUs (AMD EPYC), summing to 77 s.", "Together these used 55 vCPU-minutes."]}}